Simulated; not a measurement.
{"material": "F-43m InP(110) on Pnma GdAlO₃(100)", "family": "junctions of semiconductors and insulators", "design": {"substrate": "GdAlO3", "film": "InP", "fit": 1}, "method": "One abrupt interface between two stoichiometric slabs in vacuum, at 0 K, with the film strained to the substrate. Indices are on the axes of each space group's standard setting. Each crystal was relaxed beforehand in r²SCAN+rVV10 in VASP. The learned potential PET-MAD ranked its faces and endings, and with D3 chose the arrangement, and but for magnetic metals and some other magnets set the film's thinning and inner displacements and each slab's far face, which DFT holds as they are. r²SCAN+rVV10 in our DFT code (PAW, 480 eV, dipole correction) relaxed up to 6 Å on each side of the interface, and the same atoms of each slab alone, for up to three pairs of endings. The values are those of the pair with the highest work of separation less the cost of its two cuts, which is the potential's less what the bare slabs gain in DFT. Band edges are those of the unstrained bulk crystals in HSE06, plus any spin–orbit shift from r²SCAN in VASP, lined up by the atoms' potentials in each slab's middle, and followed to the interface along any field there.", "check_against_measurements": {"summary": "The valence offsets were compared with published measurements on 103 pairs, whatever face was measured, and the conduction offsets on 40, many of them derived from measured gaps. They were 0.91 and 0.93 eV off (root mean square). Half of the valence offsets were within 0.38 eV, but 19 missed by over 1 eV, and the worst by 3.9 eV. Sorted afterwards, those with a face that is said to be made neutral by a partly filled plane, or with a warning of a field, did no better than predicting no change, and those with a gap of over 6 eV were about 1.2 eV off. The work and the dipole are unchecked. About a fifth of the library was added after this comparison: most of its magnets, ordered alloys and semimetals, every crystal of over 24 atoms, and those with Pr, Nd or a noble gas.", "properties": {"valence offset": {"bar": "missed, with a mean error in a change of 0.92 eV, against a bar of 0.35 and 1.76 for predicting no change", "least_change_taken_as_resolved": "0.95 eV"}, "conduction offset": {"bar": "missed, with a mean error in a change of 0.70 eV, against a bar of 0.35 and 1.42 for predicting no change", "least_change_taken_as_resolved": "0.95 eV"}}}, "known_limit": "Where our DFT code holds a lanthanide's 4f shell in the core, it uses pslibrary's PAW files with an added f projector. That projector was set by agreement with VASP, so a repeat in VASP isn't wholly independent. Our DFT code often warns that a k-mesh, which is shifted off Γ, lacks the crystal's symmetry. For 107 bulk crystals with that warning, the HSE06 gaps were within 0.1 eV of VASP's. Its effect on the slabs is untested.", "warnings": ["The 4f electrons of Gd are held in the core, as for a trivalent atom, by pslibrary's PAW files with an added f projector that was set by agreement with VASP.", "Nothing tests how far the two crystals would react in time, or whether this interface could be grown. Other faces, endings or oxygen contents can give very different values."], "substrate": {"formula": "GdAlO3", "space_group": "Pnma", "lattice_lengths_A": [5.278, 7.403, 5.214], "face": "(100)", "cells_in_the_ending": 1, "outer_planes_before_relaxing": "O₂, GdAl₂O₂ at 1.1 Å, Gd at 1.3 Å, O₂ at 2.3 Å", "on_the_relaxed_bare_face": "each element's outermost atom lies at a depth of 0.0 Å for O, 0.7 Å for Gd and 1.0 Å for Al", "hse06_gap_eV": 6.84, "r2scan_rvv10_gap_without_spin_orbit_coupling_eV": 5.81, "spin_orbit_coupling_included": true, "bare_ionisation_energy_eV": 7.83, "bare_electron_affinity_eV": 0.99}, "film": {"formula": "InP", "space_group": "F-43m", "lattice_lengths_A": [5.886, 5.886, 5.886], "face": "(110)", "cells_in_the_ending": 1, "outer_planes_before_relaxing": "InP, InP at 2.1 Å", "on_the_relaxed_bare_face": "each element's outermost atom lies at a depth of 0.0 Å for P and 0.6 Å for In", "note": "The lattice lengths are the unstrained crystal's, and the bare levels the strained film's.", "hse06_gap_eV": 1.38, "r2scan_rvv10_gap_without_spin_orbit_coupling_eV": 1.06, "spin_orbit_coupling_included": true, "bare_ionisation_energy_eV": 5.68, "bare_electron_affinity_eV": 4.3}, "fit": "3 cells of InP(110) on 2 of GdAlO₃(100), with [1-1-2] along [010], in 77.2 Å² and 206 atoms; the film is strained by +2.7% and +2.3% in the plane and −1.6% along its normal", "values": {"valence_offset_eV": 2.75, "conduction_offset_eV": -2.7, "work_of_separation_J_per_m2": 0.75, "shortest_distance_across_A": 1.69, "interface_dipole_eV": 0.6, "alignment": "straddling (type I), with the lower conduction edge in InP and the higher valence edge in InP"}, "standard_errors": {}, "definitions": {"valence_offset_eV": "The film's valence edge less the substrate's.", "conduction_offset_eV": "The film's conduction edge less the substrate's.", "work_of_separation_J_per_m2": "The energy to part the interface into two relaxed slabs, with the film still strained.", "shortest_distance_across_A": "The shortest distance between an atom of the substrate and one of the film.", "interface_dipole_eV": "How far joining raises the film's levels against the substrate's, from where a common vacuum level puts them."}, "search": ["the learned potential PET-MAD, with D3's dispersion, relaxed 32 placings, and has a work of separation of 0.70 J/m² for this one", "GdAlO₃ ends, before relaxing and in one cell of its face, in O₂, GdAl₂O₂ at 1.1 Å, Gd at 1.3 Å, O₂ at 2.3 Å", "InP ends, before relaxing and in one cell of its face, in InP, InP at 2.1 Å", "the potential has no spin, and was given Y in place of Gd"], "other_endings": [], "bonding": "shortest distance across 1.69 Å (P–O, the film's atom first); contacts within 1.17 times their covalent radii and 0.7 Å of both atoms' shortest: P–O 1.3 per nm² at 1.69 Å, In–O 2.6 per nm² at 2.16–2.26 Å, P–Gd 2.6 per nm² at 2.79–3.39 Å, In–Al 1.3 per nm² at 2.85 Å, In–Gd 1.3 per nm² at 3.39 Å", "structure": {"cell_A": [[0.0, 7.403, 0.0], [-10.429, 0.0, 0.0], [0.0, 0.0, 53.76]], "symbols": "O O Gd O Al Al O Gd O O O O Gd O Al Al O Gd O O O O Gd O Al Al O Gd O O O O Gd O Al Al O Gd O O O O Gd O Al Al O Gd O O O O Gd O Al Al O Gd O O O O Gd O Al Al O Gd O O O O Gd O Al Al O Gd O O O O Gd O Al Al O Gd O O O O Gd O Al Al O Gd O O O O Gd O Al Al O Gd O O O O Gd O Al Al O Gd O O O O Gd O Al Al O Gd O O O O Gd O Al Al O Gd O O In P In P In P In P In P In P In P In P In P In P In P In P In P In P In P In P In P In P In P In P In P In P In P In P In P In P In P In P In P In P In P In P In P", "substrate_atoms": 140, "positions_from_the_learned_potential_A": [[-1.66, 3.58, 6.83], [-1.65, 0.12, 6.83], [-2.44, 5.55, 7.51], [-4.78, 1.85, 7.56], [-5.34, 0.09, 7.83], [-5.34, 3.61, 7.83], [-0.23, 5.55, 7.78], [-2.57, 1.85, 7.89], [-3.71, 4.0, 8.77], [-3.7, 7.11, 8.77], [-1.05, 3.39, 9.37], [-1.05, 0.31, 9.38], [-5.1, 5.55, 10.11], [-3.04, 1.85, 10.27], [-2.61, 0.01, 10.36], [-2.61, 3.69, 10.36], [-2.19, 5.55, 10.45], [-0.04, 1.85, 10.67], [-4.12, 4.01, 11.48], [-4.12, 7.09, 11.48], [-1.54, 3.39, 11.93], [-1.54, 0.32, 11.94], [-2.66, 5.55, 12.8], [-4.82, 1.85, 12.93], [-5.21, 0.0, 13.02], [-5.21, 3.7, 13.02], [-0.4, 5.55, 13.1], [-2.56, 1.85, 13.23], [-3.73, 4.0, 14.15], [-3.73, 7.1, 14.15], [-1.12, 3.4, 14.52], [-1.12, 0.3, 14.52], [-5.16, 5.55, 15.44], [-3.0, 1.85, 15.57], [-2.61, 0.0, 15.65], [-2.61, 3.7, 15.65], [-2.21, 5.55, 15.74], [-0.05, 1.85, 15.87], [-4.1, 4.0, 16.78], [-4.1, 7.1, 16.78], [-1.49, 3.4, 17.16], [-1.49, 0.3, 17.16], [-2.66, 5.55, 18.08], [-4.82, 1.85, 18.21], [-5.21, 0.0, 18.29], [-5.21, 3.7, 18.29], [-0.4, 5.55, 18.38], [-2.56, 1.85, 18.51], [-3.69, 4.03, 19.4], [-3.69, 7.07, 19.41], [-1.11, 3.38, 19.86], [-1.1, 0.31, 19.85], [-5.17, 5.54, 20.63], [-3.06, 1.85, 20.84], [-2.61, 7.4, 20.96], [-2.62, 3.7, 20.95], [-2.17, 5.54, 21.07], [-0.04, 1.85, 21.18], [-4.14, 4.03, 22.02], [-4.12, 7.0, 22.02], [-1.62, 3.42, 22.66], [-1.61, 0.33, 22.58], [-2.55, 5.49, 23.39], [-4.85, 1.74, 23.48], [-5.19, 7.29, 23.43], [-5.18, 3.79, 23.47], [-0.34, 5.58, 23.35], [-2.62, 1.87, 23.94], [-3.86, 3.74, 24.71], [-3.81, 7.1, 24.67], [-6.87, 3.58, 6.83], [-6.87, 0.12, 6.83], [-7.66, 5.55, 7.51], [-9.99, 1.85, 7.56], [-0.12, 0.09, 7.83], [-0.12, 3.61, 7.83], [-5.45, 5.55, 7.78], [-7.78, 1.85, 7.89], [-8.92, 4.0, 8.77], [-8.92, 7.11, 8.77], [-6.27, 3.39, 9.37], [-6.27, 0.31, 9.38], [-10.32, 5.55, 10.11], [-8.26, 1.85, 10.27], [-7.82, 0.01, 10.36], [-7.82, 3.69, 10.36], [-7.4, 5.55, 10.45], [-5.26, 1.85, 10.67], [-9.33, 4.01, 11.48], [-9.33, 7.09, 11.48], [-6.75, 3.39, 11.93], [-6.75, 0.32, 11.94], [-7.87, 5.55, 12.8], [-10.03, 1.85, 12.93], [0.0, 0.0, 13.02], [0.0, 3.7, 13.02], [-5.61, 5.55, 13.1], [-7.77, 1.85, 13.23], [-8.94, 4.0, 14.15], [-8.94, 7.1, 14.15], [-6.33, 3.4, 14.52], [-6.33, 0.3, 14.52], [-10.38, 5.55, 15.44], [-8.22, 1.85, 15.57], [-7.82, 0.0, 15.65], [-7.82, 3.7, 15.65], [-7.42, 5.55, 15.74], [-5.26, 1.85, 15.87], [-9.31, 4.0, 16.78], [-9.31, 7.1, 16.78], [-6.7, 3.4, 17.16], [-6.7, 0.3, 17.16], [-7.87, 5.55, 18.08], [-10.03, 1.85, 18.21], [0.0, 0.0, 18.29], [0.0, 3.7, 18.29], [-5.61, 5.55, 18.38], [-7.77, 1.85, 18.51], [-8.89, 4.01, 19.37], [-8.89, 7.09, 19.36], [-6.29, 3.41, 19.84], [-6.29, 0.3, 19.84], [-10.39, 5.57, 20.69], [-8.21, 1.86, 20.78], [-7.83, 0.02, 20.89], [-7.83, 3.7, 20.92], [-7.42, 5.56, 21.02], [-5.31, 1.85, 21.19], [-9.39, 3.94, 21.9], [-9.39, 7.21, 21.9], [-6.71, 3.33, 22.52], [-6.75, 0.31, 22.51], [-7.92, 5.64, 23.27], [-10.15, 1.91, 23.48], [-10.37, 7.38, 23.54], [-10.33, 3.8, 23.51], [-5.74, 5.55, 23.69], [-7.96, 1.82, 23.86], [-8.72, 3.97, 24.4], [-8.79, 7.23, 24.45], [-1.54, 6.92, 46.29], [-0.51, 4.7, 46.93], [-1.31, 3.54, 44.77], [-0.42, 1.12, 44.7], [-1.32, 7.25, 42.62], [-0.44, 4.8, 42.68], [-1.31, 3.56, 40.61], [-0.42, 1.12, 40.61], [-1.31, 7.26, 38.56], [-0.42, 4.82, 38.56], [-1.31, 3.56, 36.51], [-0.42, 1.12, 36.51], [-1.31, 7.26, 34.47], [-0.42, 4.82, 34.47], [-1.31, 3.56, 32.42], [-0.42, 1.12, 32.42], [-1.3, 7.23, 30.37], [-0.39, 4.81, 30.38], [-1.3, 3.5, 28.37], [-0.35, 1.07, 28.36], [-1.02, 7.28, 26.2], [-0.79, 4.56, 26.16], [-5.02, 1.98, 46.29], [-3.98, 7.16, 46.93], [-4.79, 6.01, 44.77], [-3.89, 3.59, 44.7], [-4.79, 2.31, 42.62], [-3.91, 7.27, 42.68], [-4.78, 6.03, 40.61], [-3.9, 3.59, 40.61], [-4.78, 2.33, 38.56], [-3.9, 7.29, 38.56], [-4.78, 6.03, 36.51], [-3.9, 3.59, 36.51], [-4.78, 2.33, 34.47], [-3.9, 7.29, 34.47], [-4.78, 6.03, 32.42], [-3.9, 3.59, 32.42], [-4.82, 2.34, 30.42], [-3.92, 7.32, 30.32], [-4.86, 6.12, 28.24], [-3.85, 3.76, 28.52], [-4.7, 2.6, 26.5], [-3.68, 0.15, 26.29], [-8.5, 4.45, 46.29], [-7.46, 2.23, 46.93], [-8.27, 1.08, 44.77], [-7.37, 6.05, 44.7], [-8.27, 4.78, 42.62], [-7.39, 2.33, 42.68], [-8.26, 1.09, 40.61], [-7.37, 6.06, 40.61], [-8.26, 4.79, 38.56], [-7.37, 2.36, 38.56], [-8.26, 1.09, 36.51], [-7.37, 6.06, 36.51], [-8.26, 4.79, 34.47], [-7.37, 2.36, 34.47], [-8.26, 1.09, 32.42], [-7.37, 6.06, 32.42], [-8.24, 4.79, 30.37], [-7.38, 2.35, 30.4], [-8.21, 1.02, 28.38], [-7.45, 5.99, 28.21], [-8.7, 4.42, 26.53], [-7.19, 2.33, 26.47]], "relaxed_positions_A": [[-1.66, 3.58, 6.83], [-1.65, 0.12, 6.83], [-2.44, 5.55, 7.51], [-4.78, 1.85, 7.56], [-5.34, 0.09, 7.83], [-5.34, 3.61, 7.83], [-0.23, 5.55, 7.78], [-2.57, 1.85, 7.89], [-3.71, 4.0, 8.77], [-3.7, 7.11, 8.77], [-1.05, 3.39, 9.37], [-1.05, 0.31, 9.38], [-5.1, 5.55, 10.11], [-3.04, 1.85, 10.27], [-2.61, 0.01, 10.36], [-2.61, 3.69, 10.36], [-2.19, 5.55, 10.45], [-0.04, 1.85, 10.67], [-4.12, 4.01, 11.48], [-4.12, 7.09, 11.48], [-1.54, 3.39, 11.93], [-1.54, 0.32, 11.94], [-2.66, 5.55, 12.8], [-4.82, 1.85, 12.93], [-5.21, 0.0, 13.02], [-5.21, 3.7, 13.02], [-0.4, 5.55, 13.1], [-2.56, 1.85, 13.23], [-3.73, 4.0, 14.15], [-3.73, 7.1, 14.15], [-1.12, 3.4, 14.52], [-1.12, 0.3, 14.52], [-5.16, 5.55, 15.44], [-3.0, 1.85, 15.57], [-2.61, 0.0, 15.65], [-2.61, 3.7, 15.65], [-2.21, 5.55, 15.74], [-0.05, 1.85, 15.87], [-4.1, 4.0, 16.78], [-4.1, 7.1, 16.78], [-1.49, 3.4, 17.16], [-1.49, 0.3, 17.16], [-2.66, 5.55, 18.08], [-4.82, 1.85, 18.21], [-5.21, 0.0, 18.29], [-5.21, 3.7, 18.29], [-0.4, 5.55, 18.38], [-2.56, 1.85, 18.51], [-3.72, 4.0, 19.42], [-3.72, 7.1, 19.43], [-1.12, 3.4, 19.84], [-1.12, 0.29, 19.83], [-5.17, 5.54, 20.67], [-3.02, 1.85, 20.87], [-2.6, 7.39, 20.97], [-2.62, 3.7, 20.96], [-2.21, 5.54, 21.06], [-0.05, 1.85, 21.19], [-4.11, 4.01, 22.05], [-4.08, 7.04, 22.07], [-1.58, 3.43, 22.62], [-1.56, 0.31, 22.54], [-2.57, 5.48, 23.45], [-4.88, 1.76, 23.53], [-5.17, 7.29, 23.46], [-5.16, 3.76, 23.49], [-0.32, 5.57, 23.34], [-2.57, 1.84, 23.94], [-3.83, 3.75, 24.74], [-3.82, 7.12, 24.73], [-6.87, 3.58, 6.83], [-6.87, 0.12, 6.83], [-7.66, 5.55, 7.51], [-9.99, 1.85, 7.56], [-0.12, 0.09, 7.83], [-0.12, 3.61, 7.83], [-5.45, 5.55, 7.78], [-7.78, 1.85, 7.89], [-8.92, 4.0, 8.77], [-8.92, 7.11, 8.77], [-6.27, 3.39, 9.37], [-6.27, 0.31, 9.38], [-10.32, 5.55, 10.11], [-8.26, 1.85, 10.27], [-7.82, 0.01, 10.36], [-7.82, 3.69, 10.36], [-7.4, 5.55, 10.45], [-5.26, 1.85, 10.67], [-9.33, 4.01, 11.48], [-9.33, 7.09, 11.48], [-6.75, 3.39, 11.93], [-6.75, 0.32, 11.94], [-7.87, 5.55, 12.8], [-10.03, 1.85, 12.93], [0.0, 0.0, 13.02], [0.0, 3.7, 13.02], [-5.61, 5.55, 13.1], [-7.77, 1.85, 13.23], [-8.94, 4.0, 14.15], [-8.94, 7.1, 14.15], [-6.33, 3.4, 14.52], [-6.33, 0.3, 14.52], [-10.38, 5.55, 15.44], [-8.22, 1.85, 15.57], [-7.82, 0.0, 15.65], [-7.82, 3.7, 15.65], [-7.42, 5.55, 15.74], [-5.26, 1.85, 15.87], [-9.31, 4.0, 16.78], [-9.31, 7.1, 16.78], [-6.7, 3.4, 17.16], [-6.7, 0.3, 17.16], [-7.87, 5.55, 18.08], [-10.03, 1.85, 18.21], [0.0, 0.0, 18.29], [0.0, 3.7, 18.29], [-5.61, 5.55, 18.38], [-7.77, 1.85, 18.51], [-8.92, 3.99, 19.39], [-8.92, 7.12, 19.39], [-6.31, 3.42, 19.83], [-6.31, 0.29, 19.82], [-10.38, 5.57, 20.73], [-8.18, 1.85, 20.82], [-7.83, 0.02, 20.9], [-7.82, 3.69, 20.92], [-7.45, 5.56, 20.99], [-5.29, 1.85, 21.19], [-9.35, 3.91, 21.95], [-9.35, 7.23, 21.96], [-6.69, 3.37, 22.51], [-6.71, 0.28, 22.5], [-7.91, 5.63, 23.29], [-10.2, 1.91, 23.54], [-10.37, 7.37, 23.57], [-10.33, 3.8, 23.53], [-5.69, 5.54, 23.7], [-7.96, 1.81, 23.85], [-8.75, 3.95, 24.44], [-8.81, 7.23, 24.51], [-1.53, 6.91, 46.31], [-0.5, 4.68, 46.95], [-1.3, 3.53, 44.79], [-0.41, 1.1, 44.71], [-1.31, 7.23, 42.64], [-0.42, 4.79, 42.7], [-1.3, 3.55, 40.63], [-0.41, 1.11, 40.63], [-1.3, 7.25, 38.58], [-0.41, 4.81, 38.58], [-1.3, 3.55, 36.53], [-0.41, 1.11, 36.53], [-1.3, 7.25, 34.48], [-0.41, 4.81, 34.48], [-1.3, 3.55, 32.44], [-0.41, 1.11, 32.44], [-1.28, 7.22, 30.38], [-0.38, 4.79, 30.39], [-1.3, 3.47, 28.4], [-0.34, 1.05, 28.36], [-1.03, 7.24, 26.2], [-0.81, 4.53, 26.19], [-5.01, 1.97, 46.31], [-3.97, 7.15, 46.95], [-4.78, 6.0, 44.79], [-3.88, 3.57, 44.71], [-4.78, 2.3, 42.64], [-3.9, 7.25, 42.7], [-4.77, 6.01, 40.63], [-3.89, 3.58, 40.63], [-4.77, 2.31, 38.58], [-3.89, 7.28, 38.58], [-4.77, 6.01, 36.53], [-3.89, 3.58, 36.53], [-4.77, 2.31, 34.48], [-3.89, 7.28, 34.48], [-4.77, 6.01, 32.44], [-3.89, 3.58, 32.44], [-4.82, 2.32, 30.43], [-3.9, 7.31, 30.33], [-4.85, 6.11, 28.24], [-3.84, 3.75, 28.56], [-4.67, 2.63, 26.52], [-3.69, 0.18, 26.36], [-8.49, 4.44, 46.31], [-7.45, 2.21, 46.95], [-8.26, 1.06, 44.79], [-7.36, 6.04, 44.71], [-8.26, 4.76, 42.64], [-7.38, 2.32, 42.7], [-8.25, 1.08, 40.63], [-7.36, 6.04, 40.63], [-8.25, 4.78, 38.58], [-7.36, 2.34, 38.58], [-8.25, 1.08, 36.53], [-7.36, 6.04, 36.53], [-8.25, 4.78, 34.48], [-7.36, 2.34, 34.48], [-8.25, 1.08, 32.44], [-7.36, 6.04, 32.44], [-8.22, 4.78, 30.38], [-7.38, 2.33, 30.41], [-8.19, 0.99, 28.38], [-7.44, 5.95, 28.21], [-8.72, 4.37, 26.57], [-7.17, 2.32, 26.48]], "largest_force_eV_per_A": 0.009}, "run_times": ["structure search with the learned potential PET-MAD and D3 (206 atoms): 546 s on 16 vCPUs (AMD EPYC).", "r²SCAN+rVV10 potentials and edges of a bulk crystal in our DFT code (20 atoms): 5 s on 16 vCPUs (AMD EPYC).", "HSE06 band edges of a bulk crystal in our DFT code (20 atoms): 28 s on 16 vCPUs (AMD EPYC).", "r²SCAN+rVV10 potentials and edges of a bulk crystal in our DFT code (2 atoms): 13 s on 16 vCPUs (Intel Xeon).", "HSE06 band edges of a bulk crystal in our DFT code (2 atoms): 19 s on 16 vCPUs (Intel Xeon).", "r²SCAN+rVV10 relaxation of a slab in our DFT code, 3 runs (140 to 206 atoms): 570 to 4,485 s each on 16 vCPUs (AMD EPYC, Intel Xeon).", "r²SCAN+rVV10 single point of a slab in our DFT code, 2 runs (140 to 206 atoms): 138 to 1,022 s each on 16 vCPUs (AMD EPYC).", "r²SCAN+rVV10 relaxation of a slab in our DFT code (66 atoms): 60 s on 16 vCPUs (AMD EPYC).", "r²SCAN+rVV10 single point of a slab in our DFT code (66 atoms): 30 s on 16 vCPUs (AMD EPYC)."]}